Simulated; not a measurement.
{"material": "Pnma BaCO₃(001) on R-3m RbHoO₂(0001)", "family": "junctions of semiconductors and insulators", "design": {"substrate": "RbHoO2", "film": "BaCO3", "fit": 1}, "method": "One abrupt interface between two stoichiometric slabs in vacuum, at 0 K, with the film strained to the substrate. Indices are on the axes of each space group's standard setting. Each crystal was relaxed beforehand in r²SCAN+rVV10 in VASP. The learned potential PET-MAD ranked its faces and endings, and with D3 chose the arrangement, and but for magnetic metals and some other magnets set the film's thinning and inner displacements and each slab's far face, which DFT holds as they are. r²SCAN+rVV10 in our DFT code (PAW, 480 eV, dipole correction) relaxed up to 6 Å on each side of the interface, and the same atoms of each slab alone, for up to three pairs of endings. The values are those of the pair with the highest work of separation less the cost of its two cuts, which is the potential's less what the bare slabs gain in DFT. Band edges are those of the unstrained bulk crystals in HSE06, plus any spin–orbit shift from r²SCAN in VASP, lined up by the atoms' potentials in each slab's middle, and followed to the interface along any field there.", "check_against_measurements": {"summary": "The valence offsets were compared with published measurements on 103 pairs, whatever face was measured, and the conduction offsets on 40, many of them derived from measured gaps. They were 0.91 and 0.93 eV off (root mean square). Half of the valence offsets were within 0.38 eV, but 19 missed by over 1 eV, and the worst by 3.9 eV. Sorted afterwards, those with a face that is said to be made neutral by a partly filled plane, or with a warning of a field, did no better than predicting no change, and those with a gap of over 6 eV were about 1.2 eV off. The work and the dipole are unchecked. About a fifth of the library was added after this comparison: most of its magnets, ordered alloys and semimetals, every crystal of over 24 atoms, and those with Pr, Nd or a noble gas.", "properties": {"valence offset": {"bar": "missed, with a mean error in a change of 0.92 eV, against a bar of 0.35 and 1.76 for predicting no change", "least_change_taken_as_resolved": "0.95 eV"}, "conduction offset": {"bar": "missed, with a mean error in a change of 0.70 eV, against a bar of 0.35 and 1.42 for predicting no change", "least_change_taken_as_resolved": "0.95 eV"}}}, "known_limit": "Where our DFT code holds a lanthanide's 4f shell in the core, it uses pslibrary's PAW files with an added f projector. That projector was set by agreement with VASP, so a repeat in VASP isn't wholly independent.", "warnings": ["The 4f electrons of Ho are held in the core, as for a trivalent atom, by pslibrary's PAW files with an added f projector that was set by agreement with VASP.", "Nothing tests how far the two crystals would react in time, or whether this interface could be grown. Other faces, endings or oxygen contents can give very different values."], "caution": "Some of these results are doubtful; see the notes after them.", "substrate": {"formula": "RbHoO2", "space_group": "R-3m", "lattice_lengths_A": [3.446, 3.446, 19.424], "face": "(0001)", "cells_in_the_ending": 2, "outer_planes_before_relaxing": "Rb, O₂ at 2.1 Å", "on_the_relaxed_bare_face": "each element's outermost atom lies at a depth of 0.0 Å for Rb, 1.8 Å for O and 2.9 Å for Ho", "hse06_gap_eV": 5.06, "r2scan_rvv10_gap_without_spin_orbit_coupling_eV": 4.07, "spin_orbit_coupling_included": true, "bare_ionisation_energy_eV": 2.22, "bare_electron_affinity_eV": -2.85}, "film": {"formula": "BaCO3", "space_group": "Pnma", "lattice_lengths_A": [6.271, 5.323, 8.919], "face": "(001)", "cells_in_the_ending": 1, "outer_planes_before_relaxing": "BaO, O₂ at 0.9 Å, C₂ at 1.5 Å, O₂ at 2.1 Å", "on_the_relaxed_bare_face": "each element's outermost atom lies at a depth of 0.0 Å for Ba, 0.0 Å for O and 1.3 Å for C", "note": "The lattice lengths are the unstrained crystal's, and the bare levels the strained film's.", "hse06_gap_eV": 6.26, "r2scan_rvv10_gap_without_spin_orbit_coupling_eV": 4.91, "spin_orbit_coupling_included": true, "bare_ionisation_energy_eV": 5.15, "bare_electron_affinity_eV": -1.11}, "fit": "2 cells of BaCO₃(001) on 6 of RbHoO₂(0001), with [100] along [1-100], in 61.7 Å² and 172 atoms; the film is strained by −2.9% and −4.8% in the plane and +3.5% along its normal", "values": {"valence_offset_eV": -1.21, "conduction_offset_eV": -0.01, "work_of_separation_J_per_m2": 0.79, "shortest_distance_across_A": 2.66, "interface_dipole_eV": 1.72, "alignment": "between types I and II, as the two conduction edges are nearly level"}, "standard_errors": {}, "definitions": {"valence_offset_eV": "The film's valence edge less the substrate's.", "conduction_offset_eV": "The film's conduction edge less the substrate's.", "work_of_separation_J_per_m2": "The energy to part the interface into two relaxed slabs, with the film still strained.", "shortest_distance_across_A": "The shortest distance between an atom of the substrate and one of the film.", "interface_dipole_eV": "How far joining raises the film's levels against the substrate's, from where a common vacuum level puts them."}, "search": ["the learned potential PET-MAD, with D3's dispersion, relaxed 32 placings, and has a work of separation of 0.84 J/m² for this one", "RbHoO₂(0001) is made neutral by a partly filled outer plane, and ends, before relaxing and in 2 cells of its face, in Rb, O₂ at 2.1 Å", "BaCO₃ ends, before relaxing and in one cell of its face, in BaO, O₂ at 0.9 Å, C₂ at 1.5 Å, O₂ at 2.1 Å", "the potential has no spin, and was given Y in place of Ho"], "other_endings": [], "bonding": "shortest distance across 2.66 Å (O–Rb, the film's atom first); contacts within 1.17 times their covalent radii and 0.7 Å of both atoms' shortest: O–Rb 16.2 per nm² at 2.66–3.19 Å, Ba–O 4.9 per nm² at 2.88–3.07 Å, C–Rb 4.9 per nm² at 3.06–3.19 Å, Ba–Rb 3.2 per nm² at 3.16–3.17 Å", "structure": {"cell_A": [[-5.168, -2.984, 0.0], [5.168, -8.952, 0.0], [0.0, 0.0, 56.0]], "symbols": "Rb O O Ho Ho O O Rb Rb O O Ho Ho O O Rb Rb O O Ho Ho O O Rb Rb O O Ho Ho O O Rb Rb O O Ho Ho O O Rb Rb O O Ho Ho O O Rb Rb O O Ho Ho O O Rb Rb O O Ho Ho O O Rb Rb O O Ho Ho O O Rb Ba O O O C C O O O Ba Ba O O O C C O O O Ba Ba O O O C C O O O Ba Ba O O O C C O O O Ba Ba O O O C C O O O Ba Ba O O O C C O O O Ba Ba O O O C C O O O Ba Ba O O O C C O O O Ba Ba O O O C C O O O Ba Ba O O O C C O O O Ba", "substrate_atoms": 72, "positions_from_the_learned_potential_A": [[-0.13, -6.04, 7.24], [-1.68, -6.94, 9.19], [1.66, -7.0, 9.08], [1.73, -4.97, 10.18], [-0.02, -7.96, 10.33], [0.02, -5.95, 11.46], [3.41, -5.99, 11.41], [1.72, -6.96, 13.51], [-1.72, -6.96, 13.51], [-0.0, -7.96, 15.61], [1.72, -4.97, 15.61], [-1.72, -8.95, 16.74], [-0.0, -5.97, 16.74], [1.72, -6.96, 17.88], [-1.72, -6.96, 17.88], [1.72, -4.97, 19.98], [-0.0, -7.96, 19.98], [-0.01, -5.97, 22.05], [3.44, -5.97, 22.03], [-1.74, -6.97, 23.26], [1.73, -6.95, 23.2], [1.7, -4.95, 24.31], [0.03, -7.98, 24.29], [0.08, -6.02, 26.17], [-1.85, -3.06, 7.24], [-3.41, -3.95, 9.19], [-0.07, -4.01, 9.08], [0.0, -1.98, 10.18], [-1.74, -4.98, 10.33], [-1.7, -2.97, 11.46], [1.68, -3.0, 11.41], [-0.0, -3.98, 13.51], [-3.45, -3.98, 13.51], [-1.72, -4.97, 15.61], [-0.0, -1.99, 15.61], [-3.45, -5.97, 16.74], [-1.72, -2.98, 16.74], [-0.0, -3.98, 17.88], [-3.45, -3.98, 17.88], [-0.0, -1.99, 19.98], [-1.72, -4.97, 19.98], [-1.72, -2.98, 22.05], [-3.44, -5.96, 22.04], [-3.46, -3.98, 23.26], [0.01, -3.97, 23.19], [0.02, -2.03, 24.35], [-1.76, -4.97, 24.42], [-1.73, -2.82, 26.27], [1.59, -9.03, 7.24], [0.04, -9.92, 9.19], [3.38, -9.98, 9.08], [3.45, -7.95, 10.18], [1.71, -10.95, 10.33], [1.74, -8.94, 11.46], [5.13, -8.97, 11.41], [3.45, -9.95, 13.51], [-0.0, -9.95, 13.51], [1.72, -10.94, 15.61], [3.45, -7.96, 15.61], [-0.0, -11.94, 16.74], [1.72, -8.95, 16.74], [3.45, -9.95, 17.88], [-0.0, -9.95, 17.88], [3.45, -7.96, 19.98], [1.72, -10.94, 19.98], [1.74, -8.94, 22.03], [5.16, -8.95, 22.04], [-0.01, -9.95, 23.2], [-1.7, -0.99, 23.21], [3.43, -7.95, 24.45], [1.74, -10.9, 24.27], [1.54, -9.1, 26.22], [1.61, -8.74, 48.76], [-1.52, -1.6, 48.72], [-3.42, -3.98, 47.99], [0.62, -11.0, 47.98], [-1.43, -1.55, 47.44], [-3.99, -3.02, 47.37], [-0.85, -2.5, 46.79], [3.2, -9.53, 46.78], [-4.01, -3.03, 46.06], [-0.92, -10.2, 45.81], [-2.19, -1.98, 44.32], [0.91, -9.17, 44.08], [2.82, -6.79, 43.37], [4.17, -8.56, 43.38], [0.9, -9.18, 42.79], [3.48, -7.69, 42.72], [0.23, -8.28, 42.15], [1.59, -10.05, 42.14], [3.5, -7.68, 41.42], [-4.76, -3.47, 41.2], [1.69, -8.72, 39.7], [-1.39, -1.54, 39.47], [-3.29, -3.91, 38.75], [0.51, -11.1, 38.76], [-1.38, -1.53, 38.18], [-3.96, -3.02, 38.11], [-0.71, -2.42, 37.53], [3.1, -9.61, 37.52], [-3.97, -3.03, 36.81], [-0.89, -10.22, 36.59], [-2.17, -1.98, 35.08], [0.91, -9.17, 34.86], [2.82, -6.79, 34.13], [4.17, -8.56, 34.14], [0.9, -9.18, 33.56], [3.48, -7.69, 33.49], [0.23, -8.28, 32.92], [1.59, -10.05, 32.9], [3.5, -7.68, 32.2], [-4.76, -3.46, 31.98], [1.57, -8.78, 30.52], [-1.48, -1.49, 30.37], [-3.1, -3.81, 29.01], [0.58, -11.12, 29.39], [-1.28, -1.49, 29.1], [-3.97, -2.97, 28.58], [-0.43, -2.31, 28.6], [3.21, -9.65, 28.35], [-4.23, -2.93, 27.32], [3.97, -7.33, 27.31], [-0.97, -4.27, 48.76], [1.06, -6.07, 48.72], [-0.84, -8.46, 47.99], [-1.97, -6.52, 47.98], [1.15, -6.02, 47.44], [-1.4, -7.49, 47.37], [1.73, -6.97, 46.79], [0.62, -5.05, 46.78], [-1.42, -7.51, 46.06], [-3.5, -5.72, 45.81], [0.4, -6.46, 44.32], [-1.67, -4.69, 44.08], [0.23, -2.32, 43.37], [1.59, -4.09, 43.38], [-1.69, -4.7, 42.79], [0.9, -3.21, 42.72], [-2.35, -3.81, 42.15], [-0.99, -5.58, 42.14], [0.91, -3.2, 41.42], [-2.17, -7.95, 41.2], [-0.89, -4.25, 39.7], [1.19, -6.01, 39.47], [-0.71, -8.39, 38.75], [-2.07, -6.62, 38.76], [1.21, -6.0, 38.18], [-1.38, -7.49, 38.11], [1.88, -6.89, 37.53], [0.51, -5.13, 37.52], [-1.39, -7.51, 36.81], [-3.47, -5.74, 36.59], [0.41, -6.46, 35.08], [-1.67, -4.69, 34.86], [0.23, -2.32, 34.13], [1.59, -4.09, 34.14], [-1.69, -4.7, 33.56], [0.9, -3.21, 33.49], [-2.35, -3.81, 32.92], [-0.99, -5.58, 32.9], [0.93, -3.19, 32.2], [-2.18, -7.95, 31.98], [-0.93, -4.23, 30.53], [1.15, -6.09, 30.33], [-0.96, -8.54, 29.46], [-1.87, -6.5, 29.37], [1.18, -5.99, 29.05], [-1.46, -7.56, 28.79], [1.59, -6.99, 28.34], [0.79, -4.9, 28.5], [-1.57, -7.68, 27.5], [-3.49, -5.77, 27.07]], "relaxed_positions_A": [[-0.13, -6.04, 7.24], [-1.68, -6.94, 9.19], [1.66, -7.0, 9.08], [1.73, -4.97, 10.18], [-0.02, -7.96, 10.33], [0.02, -5.95, 11.46], [3.41, -5.99, 11.41], [1.72, -6.96, 13.51], [-1.72, -6.96, 13.51], [0.0, -7.96, 15.61], [1.72, -4.97, 15.61], [-1.72, -8.95, 16.74], [0.0, -5.97, 16.74], [1.72, -6.96, 17.88], [-1.72, -6.96, 17.88], [1.72, -4.97, 19.98], [0.0, -7.96, 19.98], [-0.01, -5.97, 22.09], [3.44, -5.97, 22.07], [-1.74, -6.98, 23.25], [1.73, -6.95, 23.2], [1.7, -4.93, 24.32], [0.02, -7.98, 24.28], [0.08, -6.03, 26.14], [-1.85, -3.06, 7.24], [-3.41, -3.95, 9.19], [-0.07, -4.01, 9.08], [0.0, -1.98, 10.18], [-1.74, -4.98, 10.33], [-1.7, -2.97, 11.46], [1.68, -3.0, 11.41], [0.0, -3.98, 13.51], [-3.45, -3.98, 13.51], [-1.72, -4.97, 15.61], [0.0, -1.99, 15.61], [-3.45, -5.97, 16.74], [-1.72, -2.98, 16.74], [0.0, -3.98, 17.88], [-3.45, -3.98, 17.88], [0.0, -1.99, 19.98], [-1.72, -4.97, 19.98], [-1.72, -2.98, 22.09], [-3.45, -5.96, 22.08], [-3.46, -3.97, 23.25], [0.01, -3.97, 23.19], [0.04, -2.04, 24.37], [-1.78, -4.98, 24.43], [-1.74, -2.83, 26.24], [1.59, -9.03, 7.24], [0.04, -9.92, 9.19], [3.38, -9.98, 9.08], [3.45, -7.95, 10.18], [1.71, -10.95, 10.33], [1.74, -8.94, 11.46], [5.13, -8.97, 11.41], [3.45, -9.95, 13.51], [0.0, -9.95, 13.51], [1.72, -10.94, 15.61], [3.45, -7.96, 15.61], [0.0, -11.94, 16.74], [1.72, -8.95, 16.74], [3.45, -9.95, 17.88], [0.0, -9.95, 17.88], [3.45, -7.96, 19.98], [1.72, -10.94, 19.98], [1.75, -8.94, 22.07], [5.16, -8.95, 22.08], [-0.01, -9.95, 23.2], [-1.71, -0.99, 23.21], [3.42, -7.95, 24.44], [1.74, -10.9, 24.26], [1.53, -9.11, 26.18], [1.63, -8.75, 48.67], [-1.5, -1.61, 48.64], [-3.4, -3.99, 47.91], [0.64, -11.01, 47.9], [-1.41, -1.55, 47.36], [-3.97, -3.03, 47.28], [-0.83, -2.5, 46.71], [3.22, -9.53, 46.7], [-3.99, -3.04, 45.98], [-0.9, -10.21, 45.73], [-2.17, -1.99, 44.24], [0.93, -9.18, 44.0], [2.84, -6.8, 43.28], [4.19, -8.57, 43.3], [0.92, -9.19, 42.71], [3.5, -7.7, 42.64], [0.25, -8.29, 42.07], [1.61, -10.06, 42.06], [3.52, -7.69, 41.34], [-4.74, -3.48, 41.12], [1.71, -8.73, 39.62], [-1.37, -1.54, 39.39], [-3.28, -3.92, 38.67], [0.53, -11.11, 38.68], [-1.36, -1.54, 38.1], [-3.94, -3.03, 38.03], [-0.69, -2.42, 37.45], [3.12, -9.62, 37.44], [-3.95, -3.04, 36.73], [-0.87, -10.22, 36.5], [-2.15, -1.99, 35.0], [0.93, -9.18, 34.78], [2.84, -6.8, 34.05], [4.19, -8.57, 34.06], [0.92, -9.19, 33.48], [3.5, -7.7, 33.41], [0.25, -8.29, 32.83], [1.61, -10.06, 32.82], [3.51, -7.69, 32.12], [-4.74, -3.47, 31.85], [1.57, -8.79, 30.4], [-1.48, -1.52, 30.31], [-3.11, -3.82, 28.95], [0.57, -11.14, 29.32], [-1.27, -1.5, 29.03], [-3.98, -2.99, 28.51], [-0.4, -2.3, 28.54], [3.2, -9.66, 28.28], [-4.24, -2.94, 27.25], [3.96, -7.33, 27.19], [-0.95, -4.27, 48.67], [1.08, -6.08, 48.64], [-0.82, -8.47, 47.91], [-1.95, -6.53, 47.9], [1.17, -6.03, 47.36], [-1.38, -7.5, 47.28], [1.75, -6.98, 46.71], [0.64, -5.06, 46.7], [-1.41, -7.52, 45.98], [-3.48, -5.73, 45.73], [0.42, -6.47, 44.24], [-1.65, -4.7, 44.0], [0.25, -2.33, 43.28], [1.61, -4.09, 43.3], [-1.67, -4.71, 42.71], [0.92, -3.22, 42.64], [-2.33, -3.82, 42.07], [-0.97, -5.59, 42.06], [0.93, -3.21, 41.34], [-2.15, -7.96, 41.12], [-0.87, -4.26, 39.62], [1.21, -6.02, 39.39], [-0.69, -8.39, 38.67], [-2.05, -6.63, 38.68], [1.23, -6.01, 38.1], [-1.36, -7.5, 38.03], [1.9, -6.9, 37.45], [0.53, -5.14, 37.44], [-1.37, -7.51, 36.73], [-3.45, -5.75, 36.5], [0.43, -6.47, 35.0], [-1.65, -4.7, 34.78], [0.25, -2.33, 34.05], [1.61, -4.09, 34.06], [-1.67, -4.71, 33.48], [0.92, -3.22, 33.41], [-2.33, -3.82, 32.83], [-0.97, -5.59, 32.82], [0.94, -3.2, 32.12], [-2.17, -7.95, 31.86], [-0.91, -4.24, 30.41], [1.15, -6.1, 30.27], [-0.97, -8.56, 29.37], [-1.86, -6.52, 29.32], [1.19, -5.99, 28.98], [-1.47, -7.57, 28.71], [1.58, -7.0, 28.28], [0.81, -4.9, 28.43], [-1.59, -7.67, 27.43], [-3.51, -5.77, 26.84]], "largest_force_eV_per_A": 0.189}, "notes_on_the_results": {"warnings": ["Alone, the slab of RbHoO₂ has states deep in its gap, as a face that isn't fully reconstructed does. Its bare levels, the dipole and the work may therefore be far from a real surface's, and so may the line-up where the crystals hardly bond."]}, "run_times": ["structure search with the learned potential PET-MAD and D3 (172 atoms): 401 s on 16 vCPUs (Intel Xeon).", "r²SCAN+rVV10 potentials and edges of a bulk crystal in our DFT code, 2 runs (4 to 20 atoms): 5 to 6 s each on 16 vCPUs (AMD EPYC).", "HSE06 band edges of a bulk crystal in our DFT code (4 atoms): 18 s on 16 vCPUs (AMD EPYC).", "HSE06 band edges of a bulk crystal in our DFT code (20 atoms): 8 s on 16 vCPUs (AMD EPYC).", "r²SCAN+rVV10 relaxation of a slab in our DFT code, 3 runs (72 to 172 atoms): 113 to 1,459 s each on 16 vCPUs (Intel Xeon).", "r²SCAN+rVV10 single point of a slab in our DFT code, 3 runs (72 to 172 atoms): 45 to 298 s each on 16 vCPUs (Intel Xeon)."]}